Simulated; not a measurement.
{"series": "Ru clusters on fluorinated α-Al₂O₃(0001), with 15.3 bridging F per nm²", "what_changes": "the number of atoms", "about": "These values are gathered from the members' own records, and the series may have further members that aren't given here. A pair of members is compared in the methods that have both. The methods disagree on it if two put it in opposite orders, each by more than any stated margin, and it's otherwise too close to tell if one is within that margin. Signs are counted likewise. A percentage is null where the mean size is within the margin. Agreement between methods doesn't show that they're right.", "quantities": [{"quantity": "heaped less flat, for the whole cluster (positive if flat is lower), in eV", "methods_and_checks": ["Slab DFT in our DFT code, on the lowest flat and heaped clusters that a search with learned potentials and DFT found. Each semilocal method relaxed those, and any hybrid's or VASP's values are single points. A positive binding is a gain. One that breaks or much stretches a bond of the slab counts as reacted, and is used only where no other was found, or where most clusters react. A cluster is heaped if an atom sits on top of others, or stands over 1.2 Å above one and clearly further from the slab, so an upright one counts. Any other is called flat, and can be tilted, puckered or even three-dimensional. Either may be a saddle. This method missed our own marks against measurements. In r²SCAN+rVV10, dimers' binding on metals had a median error of 47% (0.09 eV; always guessing the measured median gives 34%), too strong in 6 of 14, with the right sign in 10 of 11 changes over 0.1 eV. Lone atoms' binding, nearly all on metals, had a median error of 26% (0.53 eV; always guessing the measured median gives 15%), too strong in 21 of 26, with the right sign in 48 of 62 changes over 0.1 eV. Whether the flat cluster of six is the lower gave the observed wetting in 50 of 59 pairs, and wrongly said 'wets' in 9 and 'does not wet' in 0, while guessing that metals alone are wetted gets 50. No nitride, silica or passivated face was among these. The search can miss a form's lowest cluster, and the slab, its mesh or a sheet's cell can be too small. A search of twice the effort from another seed, on 25 random pairs whose surface mostly stays intact, ended over 0.1 eV lower for 8 of 129 structures and as much higher for 1 (by at most 1.2 eV, or 11% of that one's binding against free atoms). It found 6 forms that the first hadn't, and missed 3. With a denser mesh (and a metal one layer thicker) or a wider sheet, the binding per atom of 12 clusters of four against free atoms moved by at most 0.09 eV (2%). Heaped less flat moved by at most 0.11 eV (10% of its mean size), but for one case whose new search missed the lowest heap, by 2.0 eV."], "members": [{"member": "2 atoms", "r²SCAN+rVV10": -0.07, "PBEsol": -0.03, "rev-vdW-DF2": -0.01, "HSE06+D3(BJ)": 0.0}, {"member": "4 atoms", "r²SCAN+rVV10": -0.15, "PBEsol": -0.1, "rev-vdW-DF2": -0.05, "HSE06+D3(BJ)": 0.06}], "agreement": {"margin": 0.05, "all methods": {"on_each_member's_sign": {"agree": 0, "disagree": 1, "too_close_to_tell": 1}, "on_each_pair's_order": {"agree": 0, "disagree": 1}}, "PBEsol against r²SCAN+rVV10": {"on_each_member's_sign": {"agree": 1, "disagree": 0, "too_close_to_tell": 1}, "on_each_pair's_order": {"agree": 1, "disagree": 0}, "mean_difference": 0.045, "mean_absolute_difference_as_percent_of_the_mean_size": 40.9, "mean_absolute_difference_in_changes_between_members_as_percent_of_their_mean_size": 12.5}, "rev-vdW-DF2 against r²SCAN+rVV10": {"on_each_member's_sign": {"agree": 0, "disagree": 0, "too_close_to_tell": 2}, "on_each_pair's_order": {"agree": 0, "disagree": 0, "too_close_to_tell": 1}, "mean_difference": 0.08, "mean_absolute_difference_as_percent_of_the_mean_size": 72.7, "mean_absolute_difference_in_changes_between_members_as_percent_of_their_mean_size": 50.0}, "HSE06+D3(BJ) against r²SCAN+rVV10": {"on_each_member's_sign": {"agree": 0, "disagree": 1, "too_close_to_tell": 1}, "on_each_pair's_order": {"agree": 0, "disagree": 1}, "mean_difference": 0.14, "mean_absolute_difference_as_percent_of_the_mean_size": 127.3, "mean_absolute_difference_in_changes_between_members_as_percent_of_their_mean_size": 175.0}}}, {"quantity": "binding of the last atom, against a lone adatom, in eV", "methods_and_checks": ["Slab DFT in our DFT code, on the lowest flat and heaped clusters that a search with learned potentials and DFT found. Each semilocal method relaxed those, and any hybrid's or VASP's values are single points. A positive binding is a gain. One that breaks or much stretches a bond of the slab counts as reacted, and is used only where no other was found, or where most clusters react. A cluster is heaped if an atom sits on top of others, or stands over 1.2 Å above one and clearly further from the slab, so an upright one counts. Any other is called flat, and can be tilted, puckered or even three-dimensional. Either may be a saddle. This method missed our own marks against measurements. In r²SCAN+rVV10, dimers' binding on metals had a median error of 47% (0.09 eV; always guessing the measured median gives 34%), too strong in 6 of 14, with the right sign in 10 of 11 changes over 0.1 eV. Lone atoms' binding, nearly all on metals, had a median error of 26% (0.53 eV; always guessing the measured median gives 15%), too strong in 21 of 26, with the right sign in 48 of 62 changes over 0.1 eV. Whether the flat cluster of six is the lower gave the observed wetting in 50 of 59 pairs, and wrongly said 'wets' in 9 and 'does not wet' in 0, while guessing that metals alone are wetted gets 50. No nitride, silica or passivated face was among these. The search can miss a form's lowest cluster, and the slab, its mesh or a sheet's cell can be too small. A search of twice the effort from another seed, on 25 random pairs whose surface mostly stays intact, ended over 0.1 eV lower for 8 of 129 structures and as much higher for 1 (by at most 1.2 eV, or 11% of that one's binding against free atoms). It found 6 forms that the first hadn't, and missed 3. With a denser mesh (and a metal one layer thicker) or a wider sheet, the binding per atom of 12 clusters of four against free atoms moved by at most 0.09 eV (2%). Heaped less flat moved by at most 0.11 eV (10% of its mean size), but for one case whose new search missed the lowest heap, by 2.0 eV."], "members": [{"member": "2 atoms", "r²SCAN+rVV10": 2.8, "PBEsol": 4.48, "rev-vdW-DF2": 3.93, "HSE06+D3(BJ)": 1.82}, {"member": "3 atoms", "note": "Its own record lists doubts.", "r²SCAN+rVV10": 3.74, "PBEsol": 4.53, "rev-vdW-DF2": 3.96}, {"member": "4 atoms", "r²SCAN+rVV10": 3.69, "PBEsol": 5.55, "rev-vdW-DF2": 4.93}, {"member": "5 atoms", "r²SCAN+rVV10": 4.02, "PBEsol": 5.43, "rev-vdW-DF2": 4.77}, {"member": "6 atoms", "note": "Its own record lists doubts.", "r²SCAN+rVV10": 4.57, "PBEsol": 5.79, "rev-vdW-DF2": 5.13}], "agreement": {"margin": 0.05, "all methods": {"on_each_member's_sign": {"agree": 5, "disagree": 0}, "on_each_pair's_order": {"agree": 7, "disagree": 1, "too_close_to_tell": 2}}, "PBEsol against r²SCAN+rVV10": {"on_each_member's_sign": {"agree": 5, "disagree": 0}, "on_each_pair's_order": {"agree": 7, "disagree": 1, "too_close_to_tell": 2}, "mean_difference": 1.39, "mean_absolute_difference_as_percent_of_the_mean_size": 37.0, "mean_absolute_difference_in_changes_between_members_as_percent_of_their_mean_size": 67.2}, "rev-vdW-DF2 against r²SCAN+rVV10": {"on_each_member's_sign": {"agree": 5, "disagree": 0}, "on_each_pair's_order": {"agree": 7, "disagree": 1, "too_close_to_tell": 2}, "mean_difference": 0.78, "mean_absolute_difference_as_percent_of_the_mean_size": 20.7, "mean_absolute_difference_in_changes_between_members_as_percent_of_their_mean_size": 67.4}}}, {"quantity": "energy per atom over the bulk metal, in eV", "methods_and_checks": ["Slab DFT in our DFT code, on the lowest flat and heaped clusters that a search with learned potentials and DFT found. Each semilocal method relaxed those, and any hybrid's or VASP's values are single points. A positive binding is a gain. One that breaks or much stretches a bond of the slab counts as reacted, and is used only where no other was found, or where most clusters react. A cluster is heaped if an atom sits on top of others, or stands over 1.2 Å above one and clearly further from the slab, so an upright one counts. Any other is called flat, and can be tilted, puckered or even three-dimensional. Either may be a saddle. This method missed our own marks against measurements. In r²SCAN+rVV10, dimers' binding on metals had a median error of 47% (0.09 eV; always guessing the measured median gives 34%), too strong in 6 of 14, with the right sign in 10 of 11 changes over 0.1 eV. Lone atoms' binding, nearly all on metals, had a median error of 26% (0.53 eV; always guessing the measured median gives 15%), too strong in 21 of 26, with the right sign in 48 of 62 changes over 0.1 eV. Whether the flat cluster of six is the lower gave the observed wetting in 50 of 59 pairs, and wrongly said 'wets' in 9 and 'does not wet' in 0, while guessing that metals alone are wetted gets 50. No nitride, silica or passivated face was among these. The search can miss a form's lowest cluster, and the slab, its mesh or a sheet's cell can be too small. A search of twice the effort from another seed, on 25 random pairs whose surface mostly stays intact, ended over 0.1 eV lower for 8 of 129 structures and as much higher for 1 (by at most 1.2 eV, or 11% of that one's binding against free atoms). It found 6 forms that the first hadn't, and missed 3. With a denser mesh (and a metal one layer thicker) or a wider sheet, the binding per atom of 12 clusters of four against free atoms moved by at most 0.09 eV (2%). Heaped less flat moved by at most 0.11 eV (10% of its mean size), but for one case whose new search missed the lowest heap, by 2.0 eV."], "members": [{"member": "2 atoms", "r²SCAN+rVV10": 5.1, "PBEsol": 5.51, "rev-vdW-DF2": 5.07}, {"member": "3 atoms", "note": "Its own record lists doubts.", "r²SCAN+rVV10": 4.32, "PBEsol": 4.75, "rev-vdW-DF2": 4.4}, {"member": "4 atoms", "r²SCAN+rVV10": 3.94, "PBEsol": 4.11, "rev-vdW-DF2": 3.83}, {"member": "5 atoms", "r²SCAN+rVV10": 3.65, "PBEsol": 3.75, "rev-vdW-DF2": 3.51}, {"member": "6 atoms", "note": "Its own record lists doubts.", "r²SCAN+rVV10": 3.36, "PBEsol": 3.45, "rev-vdW-DF2": 3.25}], "agreement": {"margin": 0.04, "all methods": {"on_each_member's_sign": {"agree": 5, "disagree": 0}, "on_each_pair's_order": {"agree": 10, "disagree": 0}}, "PBEsol against r²SCAN+rVV10": {"on_each_member's_sign": {"agree": 5, "disagree": 0}, "on_each_pair's_order": {"agree": 10, "disagree": 0}, "mean_difference": 0.24, "mean_absolute_difference_as_percent_of_the_mean_size": 5.9, "mean_absolute_difference_in_changes_between_members_as_percent_of_their_mean_size": 23.9}, "rev-vdW-DF2 against r²SCAN+rVV10": {"on_each_member's_sign": {"agree": 5, "disagree": 0}, "on_each_pair's_order": {"agree": 10, "disagree": 0}, "mean_difference": -0.062, "mean_absolute_difference_as_percent_of_the_mean_size": 2.3, "mean_absolute_difference_in_changes_between_members_as_percent_of_their_mean_size": 12.5}}}]}